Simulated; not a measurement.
{"formula": "Sc8IrCu2", "space_group": "C2/m", "property": "plasma frequency and Fermi velocity", "method": {"name": "r²SCAN", "program": "The DFT code and BoltzTraP2 26.3.1", "known_error": "In our tests on 28 metals, its plasma frequencies missed the measured ones by 13% in the median and were mostly too high, most of all in the magnets Fe and FeSn, at 1.7 and 2.6 times the measured."}, "notes": ["BoltzTraP2 interpolated the bands from 1058 irreducible k-points. The sums over the Fermi surface are at 300 K, without spin–orbit coupling. The plasma frequency is Drude's, unscreened. All electrons are taken to have one mean free path λ, which isn't calculated. Correlations that make electrons heavier are left out.", "These are the figures of the magnetic order that is given, and can change much with that order."], "caution": "The crystal's structure or ground state is in some doubt; see the notes after the results.", "structure": {"cell": {"a": 15.841, "b": 4.745, "c": 6.261, "beta": 108.93}, "sites": [["Sc", "4i", 0.0939, 0, 0.4474], ["Sc", "4i", 0.1691, 0, 0.9756], ["Sc", "4i", 0.3052, 0, 0.6908], ["Sc", "4i", 0.4695, 0, 0.21], ["Ir", "2a", 0, 0, 0], ["Cu", "4i", 0.3184, 0, 0.2938]], "relaxed_in": "r²SCAN", "starting_structure": "a guess, made by putting other elements into a known structure and scaling its cell"}, "values": {"plasma_frequency_eV": 1.29, "rms_fermi_velocity_1e5_m_per_s": 1.74, "resistivity_times_mean_free_path_1e-16_ohm_m2": 55.1, "lowest_plasma_frequency_eV": 1.15, "highest_plasma_frequency_eV": 1.43, "resistivity_times_mean_free_path_along_best_axis_1e-16_ohm_m2": 41.8, "resistivity_times_mean_free_path_along_worst_axis_1e-16_ohm_m2": 68.4}, "ground_state": {"method": "r²SCAN", "program": "dft", "energy_above_hull_meV_per_atom": 1, "magnetic_order": "antiferromagnetic", "kind_of_order_is_decided_in_this_method": false}, "notes_on_the_results": {"notes": ["The plasma frequency is 1.43 eV along b, 1.28 at 7° from c and 1.15 at 7° from the normal to the bc plane, with a root mean square of 1.29. On their own k-mesh, these sums have 0.43 states per eV and atom at the Fermi level.", "The resistivity times λ is 41.8 × 10⁻¹⁶ Ω m² along b, 62.6 at 14° from c and 68.4 at 14° from the normal to the bc plane, with a harmonic mean of 55.1.", "The remaining notes are on the crystal's structure and ground state.", "The magnetic order is undecided, since the lowest states are too close to rank with confidence. Only some starts reach its moments, and DFT often gives such a metal moments that the real one lacks, so this one's may not be real."]}, "run_times": {"this_property": ["r²SCAN single point with band energies, 10 runs (22 atoms, 225 k-points, spin-polarised): from 81 s (bands at 157 k-points) to 4.6 min (bands at 320 k-points) on 16 vCPUs (AMD EPYC), summing to 33 min.", "BoltzTraP2, band interpolation and Boltzmann transport, 4 runs (22 atoms, 26 bands): from 3 s (56 irreducible k-points) to 9 s (1,058 irreducible k-points) on 4 vCPUs (AMD EPYC), summing to 21 s.", "Together these used 8.8 vCPU-hours."]}}